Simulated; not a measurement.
{"material": "amorphous Si₉₀Y₁₀ oxynitride with 17% N", "family": "silicate, aluminate and oxynitride glasses", "design": {"Al": 0, "Mg": 0, "Sr": 0, "La": 0, "Y": 10, "Sc": 0, "Ta": 0, "Ti": 0, "nitrogen": 17}, "nominal_atomic_percent": {"Si": 32.17, "Y": 3.58, "O": 53.33, "N": 10.92}, "method": "One small cell of this glass, which a learned potential quenched from the melt. r²SCAN in the DFT code relaxed the atoms without spin, in a cell whose volume the potential had set, and HSE06 was run on the result. A gap lies between a cell's highest filled and lowest empty levels at Γ, so tail and defect states count. The formation energy is from the elements' crystals and O₂ and N₂ molecules, with no correction. The quench is many orders of magnitude faster than any real melt's, and the glass has no hydrogen or pores, so a deposited film may be denser or lighter. This composition may crystallise, unmix or lose nitrogen when it is really melted.", "check_against_measurements": "None of these values has been checked against measurements.", "atoms_in_the_cell": {"N": 8, "O": 43, "Si": 26, "Y": 2}, "shows_crystalline_order": false, "formation_energy_ev_per_atom": -2.615, "r2scan_gap_ev": 3.202, "hse06_gap_ev": 4.146, "relaxation": {"converged": true, "steps": 9, "energy_change_ev": -0.135, "largest_force_left_ev_per_angstrom": 0.037}, "structure_from_the_learned_potential": {"cubic_cell_side_angstrom": 10.309, "positions_angstrom": {"N": [[0.54, 5.963, 7.607], [4.374, 2.816, 6.866], [5.81, 10.155, 0.414], [3.523, 1.386, 4.418], [6.575, 1.03, 2.765], [6.151, 7.099, 9.22], [7.662, 9.297, 8.484], [5.583, 4.268, 9.003]], "O": [[1.91, 1.61, 6.394], [7.221, 2.692, 7.507], [9.347, 3.081, 9.134], [3.478, 3.192, 0.34], [9.026, 9.408, 5.935], [6.168, 4.834, 6.455], [4.955, 8.729, 7.575], [6.982, 7.366, 6.617], [2.531, 7.906, 7.336], [6.775, 2.893, 0.972], [0.614, 0.438, 4.499], [9.602, 3.64, 6.67], [2.981, 1.394, 8.814], [8.742, 6.884, 2.859], [6.628, 6.307, 4.319], [8.921, 9.477, 3.322], [3.085, 5.367, 9.078], [1.12, 2.073, 0.292], [4.501, 6.799, 5.885], [1.384, 2.856, 3.951], [3.615, 8.363, 0.903], [3.278, 0.645, 1.021], [1.995, 5.265, 2.759], [7.837, 4.446, 3.049], [9.385, 3.429, 1.354], [0.336, 8.26, 1.798], [9.311, 1.037, 7.611], [1.259, 5.017, 5.301], [3.63, 4.084, 4.515], [1.832, 3.562, 7.942], [0.042, 8.821, 8.0], [8.12, 8.498, 0.896], [4.468, 9.546, 2.921], [1.598, 7.335, 9.571], [9.054, 5.694, 5.206], [8.096, 0.748, 0.293], [0.823, 4.676, 10.123], [5.863, 0.138, 5.105], [4.829, 5.582, 0.594], [7.575, 5.25, 0.497], [8.339, 1.303, 4.808], [3.539, 9.204, 5.28], [5.976, 2.702, 4.785]], "Si": [[3.872, 8.177, 6.429], [9.338, 0.015, 4.623], [0.014, 3.243, 0.078], [7.869, 3.979, 1.5], [1.035, 7.572, 8.068], [2.698, 1.778, 0.064], [6.785, 1.249, 1.203], [6.269, 5.614, 9.934], [10.215, 5.075, 6.18], [4.178, 4.421, 9.924], [8.114, 5.82, 3.869], [9.069, 9.741, 7.525], [1.499, 4.962, 8.658], [7.422, 9.602, 10.215], [4.417, 10.243, 4.361], [9.107, 8.323, 2.2], [6.064, 6.286, 5.81], [2.067, 4.351, 4.06], [6.535, 8.123, 7.969], [1.815, 1.512, 4.766], [5.847, 3.591, 7.454], [4.385, 2.758, 5.091], [6.768, 1.327, 4.32], [8.843, 2.596, 7.677], [2.834, 2.348, 7.496], [4.378, 9.769, 1.321]], "Y": [[3.916, 7.53, 9.325], [1.798, 6.902, 1.429]]}}, "structure_relaxed_by_dft": {"cubic_cell_side_angstrom": 10.309, "positions_angstrom": {"N": [[0.538, 5.96, 7.596], [4.355, 2.822, 6.858], [5.844, 10.2, 0.429], [3.513, 1.375, 4.428], [6.696, 1.033, 2.752], [6.165, 7.074, 9.201], [7.688, 9.275, 8.488], [5.591, 4.243, 9.024]], "O": [[1.865, 1.689, 6.356], [7.213, 2.664, 7.517], [9.302, 3.095, 9.137], [3.445, 3.202, 0.308], [9.078, 9.38, 5.95], [6.191, 4.833, 6.514], [4.959, 8.699, 7.601], [6.98, 7.374, 6.598], [2.534, 7.912, 7.347], [6.8, 2.902, 0.929], [0.614, 0.434, 4.491], [9.589, 3.617, 6.655], [2.965, 1.381, 8.787], [8.683, 6.901, 2.881], [6.596, 6.253, 4.334], [8.897, 9.484, 3.347], [3.09, 5.361, 9.048], [1.092, 2.06, 0.261], [4.497, 6.769, 5.929], [1.381, 2.856, 3.884], [3.631, 8.42, 0.853], [3.283, 0.686, 1.017], [1.983, 5.322, 2.785], [7.84, 4.432, 3.051], [9.401, 3.448, 1.364], [0.305, 8.259, 1.832], [9.333, 1.033, 7.625], [1.264, 4.963, 5.31], [3.622, 4.065, 4.5], [1.816, 3.551, 7.979], [0.061, 8.831, 8.037], [8.113, 8.525, 0.909], [4.451, 9.57, 2.899], [1.592, 7.304, 9.581], [9.056, 5.685, 5.203], [8.133, 0.755, 0.266], [0.812, 4.669, 10.12], [5.855, 0.139, 5.075], [4.806, 5.605, 0.563], [7.57, 5.277, 0.53], [8.334, 1.282, 4.881], [3.557, 9.169, 5.268], [5.972, 2.692, 4.774]], "Si": [[3.878, 8.169, 6.439], [9.337, 0.016, 4.638], [0.0, 3.245, 0.067], [7.872, 3.977, 1.498], [1.034, 7.56, 8.082], [2.673, 1.783, 0.033], [6.838, 1.268, 1.192], [6.272, 5.603, 9.948], [10.214, 5.046, 6.165], [4.172, 4.42, 9.915], [8.091, 5.805, 3.878], [9.088, 9.74, 7.531], [1.496, 4.967, 8.669], [7.441, 9.624, 10.216], [4.412, 10.239, 4.358], [9.068, 8.334, 2.225], [6.056, 6.267, 5.834], [2.067, 4.342, 4.034], [6.56, 8.106, 7.965], [1.794, 1.53, 4.73], [5.842, 3.565, 7.472], [4.386, 2.75, 5.08], [6.788, 1.32, 4.316], [8.835, 2.584, 7.678], [2.806, 2.353, 7.482], [4.397, 9.813, 1.3]], "Y": [[3.932, 7.516, 9.305], [1.832, 6.999, 1.488]]}}, "run_times": ["a learned potential's quench at 7 K/ps in LAMMPS, 4 melts to a run, 4 runs (400 atoms): 3,364 to 4,184 s each on 4 vCPUs (AMD EPYC).", "a learned potential's quench of 6 small cells in LAMMPS (81 atoms): 260 s on 4 vCPUs (AMD EPYC).", "r²SCAN relaxation, 6 runs (79 to 81 atoms): 20 to 115 s each on 16 vCPUs (AMD EPYC, Intel Xeon).", "r²SCAN single point, 6 runs (79 to 81 atoms): 6 to 20 s each on 16 vCPUs (AMD EPYC, Intel Xeon).", "HSE06 single point, 6 runs (79 to 81 atoms): 10 to 13 s each on 16 vCPUs (AMD EPYC)."]}